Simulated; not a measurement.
{"series": "Single impacts of Ar on Si(111), with one Cl on each top Si atom, along the normal, aimed at point 1 of an evenly scattered sequence", "what_changes": "the impact's energy", "about": "These values are gathered from the members' own records, and the series may have further members that aren't given here. A pair of members is compared in the methods that have both. The methods disagree on it if two put it in opposite orders, each by more than any stated margin, and it's otherwise too close to tell if one is within that margin. Signs are counted likewise. A percentage is null where the mean size is within the margin. Agreement between methods doesn't show that they're right.", "quantities": [{"quantity": "the share of its energy that the projectile takes away, in %", "methods_and_checks": ["Each value is from one trajectory of a neutral atom into a slab at rest, by Born–Oppenheimer dynamics in VASP in the functional that is named. It hasn't been checked against measurements. The periodic cells are small, which can change what leaves and the damage. Such cells were tested against much larger ones with Ar, on a learned potential. Where either cell lost an atom off its top, both lost as many in about 70%. The counts of broken bonds differed by 28% of their mean. Bonds are judged by distance."], "members": [{"member": "25 eV", "note": "In r²SCAN: The Ar is reflected, and keeps 2.56 eV (10.2% of its energy). Nothing else leaves within 702 fs. No bond is left broken or new. Its own record lists a doubt.", "r²SCAN": 10.2}, {"member": "50 eV", "note": "In r²SCAN: The Ar is still trapped at the end, and once relaxed lies 0.2 Å beneath the host's top, 3.05 Å from the nearest Si. Nothing leaves within 546 fs. Once relaxed, atoms of the slab that have moved by over 1 Å: 6 Si and 4 Cl (the deepest began 3.1 Å beneath the host's top), of which 1 took a like atom's place. The furthest move is 4.13 Å. Bonds between its remaining atoms that are broken: 10 Si–Si and 1 Si–Cl. New ones: 13 Si–Si and 1 Si–Cl (2.05 to 2.52 Å). Its own record lists a doubt.", "r²SCAN": 0.0}]}, {"quantity": "the projectile's greatest depth beneath the host's highest atom, in Å", "methods_and_checks": ["Each value is from one trajectory of a neutral atom into a slab at rest, by Born–Oppenheimer dynamics in VASP in the functional that is named. It hasn't been checked against measurements."], "members": [{"member": "25 eV", "note": "Its own record lists a doubt.", "r²SCAN": -0.58}, {"member": "50 eV", "note": "Its own record lists a doubt.", "r²SCAN": 1.01}]}, {"quantity": "the greatest kinetic energy of any of the slab's atoms, in eV", "methods_and_checks": ["Each value is from one trajectory of a neutral atom into a slab at rest, by Born–Oppenheimer dynamics in VASP in the functional that is named. It hasn't been checked against measurements."], "members": [{"member": "25 eV", "note": "Its own record lists a doubt.", "r²SCAN": 5.96}, {"member": "50 eV", "note": "Its own record lists a doubt.", "r²SCAN": 21.8}]}, {"quantity": "the potential energy at the step with the greatest force on the projectile, in eV", "methods_and_checks": ["Single points in VASP on structures from one r²SCAN trajectory for each member, counted from the slab at rest and the projectile far away. All the methods share those structures, and what an impact leaves is partly chance, so their agreement doesn't make a jump between members a trend. No such energy has been checked against a measurement."], "members": [{"member": "25 eV", "note": "Its own record lists a doubt.", "r²SCAN": 13.15, "r²SCAN+rVV10": 12.92, "PBEsol": 12.03, "RPBE": 13.69}, {"member": "50 eV", "note": "Its own record lists a doubt.", "r²SCAN": 23.2, "r²SCAN+rVV10": 23.0, "PBEsol": 22.1, "RPBE": 23.84}], "agreement": {"margin": 0.2, "all methods": {"on_each_member's_sign": {"agree": 2, "disagree": 0}, "on_each_pair's_order": {"agree": 1, "disagree": 0}}, "r²SCAN+rVV10 against r²SCAN": {"on_each_member's_sign": {"agree": 2, "disagree": 0}, "on_each_pair's_order": {"agree": 1, "disagree": 0}, "mean_difference": -0.215, "mean_absolute_difference_as_percent_of_the_mean_size": 1.2, "mean_absolute_difference_in_changes_between_members_as_percent_of_their_mean_size": 0.3}, "PBEsol against r²SCAN": {"on_each_member's_sign": {"agree": 2, "disagree": 0}, "on_each_pair's_order": {"agree": 1, "disagree": 0}, "mean_difference": -1.11, "mean_absolute_difference_as_percent_of_the_mean_size": 6.1, "mean_absolute_difference_in_changes_between_members_as_percent_of_their_mean_size": 0.2}, "RPBE against r²SCAN": {"on_each_member's_sign": {"agree": 2, "disagree": 0}, "on_each_pair's_order": {"agree": 1, "disagree": 0}, "mean_difference": 0.59, "mean_absolute_difference_as_percent_of_the_mean_size": 3.2, "mean_absolute_difference_in_changes_between_members_as_percent_of_their_mean_size": 1.0}}}]}